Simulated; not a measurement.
{"formula": "Sr3Mo2N6", "space_group": "Imm2", "property": "effective masses", "method": {"name": "r²SCAN without spin–orbit coupling or phonons, as the bare bands' conductivity masses, averaged over each edge's carriers at 300 K", "program": "The DFT code and BoltzTraP2 26.3.1", "known_error": "In our tests against HSE06 with spin–orbit coupling, r²SCAN's mean masses were 8% off for the electrons of 12 semiconductors and 13% off for the holes of nine, which were mostly too light."}, "notes": ["A carrier's mass is the harmonic mean over directions.", "The distance to the next band is the least at one k-point, among the states within 0.1 eV of the edge.", "Values are capped at 50 mₑ. A heavier mass is only rough, and the interpolation's noise can make it far too light.", "Coordinates of k are in the reciprocal axes of the conventional cell.", "The remaining notes are on the crystal's structure and ground state.", "The gap in r²SCAN is typically 20 to 30% too narrow, by our tests."], "caution": "The crystal's structure or ground state is in some doubt; see the notes after the results.", "structure": {"cell": {"a": 3.575, "b": 20.623, "c": 4.77}, "sites": [["Sr", "2a", 0, 0, 0], ["Sr", "4d", 0, 0.1836, 0.0738], ["Mo", "4d", 0, 0.3939, 0.0537], ["N", "4d", 0, 0.0765, 0.439], ["N", "4d", 0, 0.3074, 0.9941], ["N", "4d", 0, 0.4054, 0.4257]], "relaxed_in": "r²SCAN", "starting_structure": "a guess, made by putting other elements into another crystal's structure, and relaxing or resizing it with learned potentials"}, "values": {"electron_mass_mₑ": 0.65, "electron_masses_by_direction_mₑ": {"along a": 0.26, "along c": 1.3, "along b": "over 50"}, "electron_density_of_states_mass_mₑ": 1.7, "effective_density_of_conduction_states_at_300_K_per_cm3": 5.5e+19, "conduction_bottom_at": "zone-boundary point k = (0.5, 0.5, 0)", "distance_to_the_next_conduction_band_eV": 0.5, "hole_mass_mₑ": 1.9, "hole_masses_by_direction_mₑ": {"along c": 0.96, "along a": 2.0, "along b": 37}, "hole_density_of_states_mass_mₑ": 4.6, "effective_density_of_valence_states_at_300_K_per_cm3": 2.5e+20, "valence_top_at": "near k = (0.27, 0.79, 0.48)", "distance_to_the_next_valence_band_eV": 0.08}, "ground_state": {"method": "r²SCAN", "program": "dft", "energy_above_hull_meV_per_atom": 0, "magnetic_order": "none"}, "notes_on_the_results": {"notes": ["Electrons, whose edge lies at the zone-boundary point k = (0.5, 0.5, 0): 0.26 mₑ along a, 1.27 along c and 99 along b, with a harmonic mean of 0.65. Their density-of-states mass, with all bands and valleys, is 1.69 mₑ. At the edge's own wavevector, the next band lies 0.55 eV higher. Among the states within 0.1 eV of the edge, that vertical distance falls to about 0.50 eV.", "The remaining notes are on the crystal's structure and ground state.", "The crystal's relaxation moved far from the starting structure.", "The crystal's relaxation began in space group C2 with 11 atoms in the primitive cell, and ended within 0.03 Å of the higher symmetry of space group Imm2."]}, "run_times": {"this_property": ["r²SCAN single point with band energies, 2 runs (11 atoms, 64 k-points): 12 s (bands at 2 k-points) and 26 s (bands at 67 k-points) on 4 vCPUs (AMD EPYC).", "r²SCAN single point with band energies, 5 runs (11 atoms, 64 k-points): from 15 s to 23 s (both of those: bands at 320 k-points) on 16 vCPUs (AMD EPYC), summing to 94 s.", "BoltzTraP2, band interpolation and Boltzmann transport (11 atoms, 4 bands, 793 irreducible k-points): 27 s on 4 vCPUs (AMD EPYC).", "Together these used 29 vCPU-minutes."]}}